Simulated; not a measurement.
{"material": "Pnma Sb₂Se₃(100) on Pm-3m KMnF₃(110)", "family": "junctions of semiconductors and insulators", "design": {"substrate": "KMnF3", "film": "Sb2Se3", "fit": 1}, "method": "One abrupt interface between two stoichiometric slabs in vacuum, at 0 K, with the film strained to the substrate. Indices are on the axes of each space group's standard setting. Each crystal was relaxed beforehand in r²SCAN+rVV10 in VASP. The learned potential PET-MAD ranked its faces and endings, and with D3 chose the arrangement, and but for magnetic metals and some other magnets set the film's thinning and inner displacements and each slab's far face, which DFT holds as they are. r²SCAN+rVV10 in our DFT code (PAW, 480 eV, dipole correction) relaxed up to 6 Å on each side of the interface, and the same atoms of each slab alone, for up to three pairs of endings. The values are those of the pair with the highest work of separation less the cost of its two cuts, which is the potential's less what the bare slabs gain in DFT. Band edges are those of the unstrained bulk crystals in HSE06, plus any spin–orbit shift from r²SCAN in VASP, lined up by the atoms' potentials in each slab's middle, and followed to the interface along any field there.", "check_against_measurements": {"summary": "The valence offsets were compared with published measurements on 103 pairs, whatever face was measured, and the conduction offsets on 40, many of them derived from measured gaps. They were 0.91 and 0.93 eV off (root mean square). Half of the valence offsets were within 0.38 eV, but 19 missed by over 1 eV, and the worst by 3.9 eV. Sorted afterwards, those with a face that is said to be made neutral by a partly filled plane, or with a warning of a field, did no better than predicting no change, and those with a gap of over 6 eV were about 1.2 eV off. The work and the dipole are unchecked. About a fifth of the library was added after this comparison: most of its magnets, ordered alloys and semimetals, every crystal of over 24 atoms, and those with Pr, Nd or a noble gas.", "properties": {"valence offset": {"bar": "missed, with a mean error in a change of 0.92 eV, against a bar of 0.35 and 1.76 for predicting no change", "least_change_taken_as_resolved": "0.95 eV"}, "conduction offset": {"bar": "missed, with a mean error in a change of 0.70 eV, against a bar of 0.35 and 1.42 for predicting no change", "least_change_taken_as_resolved": "0.95 eV"}}}, "known_limit": "Our DFT code often warns that a k-mesh, which is shifted off Γ, lacks the crystal's symmetry. For 107 bulk crystals with that warning, the HSE06 gaps were within 0.1 eV of VASP's. Its effect on the slabs is untested.", "warnings": ["HSE06 can miss a magnet's gap by over 1 eV. It makes those of iron(III)'s and chromium(III)'s oxides too wide, and those of manganese(II)'s compounds too narrow.", "Nothing tests how far the two crystals would react in time, or whether this interface could be grown. Other faces, endings or oxygen contents can give very different values."], "caution": "Some of these results are doubtful; see the notes after them.", "substrate": {"formula": "KMnF3", "space_group": "Pm-3m", "lattice_lengths_A": [4.153, 4.153, 4.153], "face": "(110)", "cells_in_the_ending": 1, "outer_planes_before_relaxing": "F₂, K₂Mn₂F₂ at 1.5 Å, F₄ at 2.9 Å (the cut goes through a plane of F₄, and leaves it partly filled, with F₂)", "on_the_relaxed_bare_face": "each element's outermost atom lies at a depth of 0.0 Å for F, 1.0 Å for K and 1.1 Å for Mn", "space_group_note": "The group is that without the spins. The cell was relaxed in a magnetic order of lower symmetry.", "hse06_gap_eV": 5.08, "r2scan_rvv10_gap_without_spin_orbit_coupling_eV": 3.21, "spin_orbit_coupling_included": false, "bare_ionisation_energy_eV": 6.68, "bare_electron_affinity_eV": 1.6}, "film": {"formula": "Sb2Se3", "space_group": "Pnma", "lattice_lengths_A": [11.993, 3.991, 11.636], "face": "(100)", "cells_in_the_ending": 1, "outer_planes_before_relaxing": "Se, SbSe at 0.9 Å, SbSe at 2.0 Å, SbSe at 3.0 Å", "on_the_relaxed_bare_face": "each element's outermost atom lies at a depth of 0.0 Å for Se and 0.8 Å for Sb", "note": "The lattice lengths are the unstrained crystal's, and the bare levels the strained film's.", "hse06_gap_eV": 1.34, "r2scan_rvv10_gap_without_spin_orbit_coupling_eV": 1.12, "spin_orbit_coupling_included": true, "bare_ionisation_energy_eV": 5.53, "bare_electron_affinity_eV": 4.19}, "fit": "2 cells of Sb₂Se₃(100) on 2 of KMnF₃(110), with [010] along [001], in 97.6 Å² and 220 atoms; the film is strained by +4.0% and +0.9% in the plane and −2.0% along its normal", "values": {"valence_offset_eV": 0.9, "conduction_offset_eV": -2.84, "work_of_separation_J_per_m2": 0.39, "shortest_distance_across_A": 2.72, "interface_dipole_eV": -0.25, "alignment": "straddling (type I), with the lower conduction edge in Sb₂Se₃ and the higher valence edge in Sb₂Se₃"}, "standard_errors": {}, "definitions": {"valence_offset_eV": "The film's valence edge less the substrate's.", "conduction_offset_eV": "The film's conduction edge less the substrate's.", "work_of_separation_J_per_m2": "The energy to part the interface into two relaxed slabs, with the film still strained.", "shortest_distance_across_A": "The shortest distance between an atom of the substrate and one of the film.", "interface_dipole_eV": "How far joining raises the film's levels against the substrate's, from where a common vacuum level puts them."}, "search": ["the learned potential PET-MAD, with D3's dispersion, relaxed 32 placings, and has a work of separation of 0.44 J/m² for this one", "KMnF₃ ends, before relaxing and in one cell of its face, in F₂, K₂Mn₂F₂ at 1.5 Å, F₄ at 2.9 Å (the cut goes through a plane of F₄, and leaves it partly filled, with F₂)", "Sb₂Se₃ ends, before relaxing and in one cell of its face, in Se, SbSe at 0.9 Å, SbSe at 2.0 Å, SbSe at 3.0 Å", "the potential has no spin, and was given Zn in place of Mn"], "other_endings": [], "bonding": "shortest distance across 2.72 Å (Se–Mn, the film's atom first); contacts within 1.17 times their covalent radii and 0.7 Å of both atoms' shortest: Se–Mn 2.1 per nm² at 2.72 Å, Se–K 2.1 per nm² at 3.40 Å", "magnetism": ["bulk KMnF₃ is antiferromagnetic, with 4.6 µB on Mn, which came lowest from 4 collinear starts in VASP's r²SCAN before it was relaxed, by 16 meV for each magnetic atom; longer and non-collinear orders weren't tried, and the real crystal's may differ", "in our DFT code's spheres, which differ from VASP's, its magnetic atoms nearest the interface have 3.9 to 4.0 µB on Mn, against 4.0 µB on Mn at the bare face; inside the slab they have 4.2 µB on Mn", "KMnF₃'s cells are counted as magnetic ones, and its slab's moments needn't cancel", "with spins started as in the bulk, the joined cell has 0.0 µB, and its parts 0.0"], "moments_of_the_structures_atoms_bohr_magnetons": [0.06, -0.06, 0.0, 3.83, 0.0, 0.0, -3.83, 0.0, 0.0, -0.01, -0.0, 0.01, 0.0, 4.07, -0.0, -0.0, -4.08, 0.0, -0.0, -0.0, 0.0, 0.0, 0.0, 4.17, 0.0, -0.0, -4.17, -0.0, -0.0, -0.0, 0.0, 0.0, 0.0, 4.17, 0.0, -0.0, -4.17, -0.0, -0.0, -0.0, 0.0, 0.0, -0.0, 4.17, 0.0, 0.0, -4.17, -0.0, -0.0, -0.0, 0.0, 0.0, -0.0, 4.16, 0.0, 0.0, -4.16, -0.0, 0.01, -0.0, -0.01, 0.0, -0.0, 4.05, 0.0, 0.0, -4.05, -0.0, -0.05, 0.05, 0.06, -0.06, 0.0, 3.83, 0.0, 0.0, -3.83, 0.0, 0.0, -0.01, -0.0, 0.01, 0.0, 4.07, -0.0, -0.0, -4.08, 0.0, -0.0, -0.0, 0.0, 0.0, 0.0, 4.17, 0.0, -0.0, -4.17, -0.0, -0.0, -0.0, 0.0, 0.0, 0.0, 4.17, 0.0, -0.0, -4.17, -0.0, -0.0, -0.0, 0.0, 0.0, 0.0, 4.17, 0.0, 0.0, -4.17, -0.0, -0.0, 0.0, 0.0, -0.0, 0.0, 4.14, -0.0, -0.0, -4.14, -0.0, 0.0, -0.0, -0.0, 0.0, 0.0, 3.94, -0.0, -0.0, -3.94, 0.0, -0.05, 0.05, -0.0, 0.0, -0.0, -0.0, 0.0, 0.0, 0.0, -0.0, -0.0, -0.0, 0.0, -0.0, 0.0, -0.0, -0.0, 0.0, -0.0, -0.0, 0.0, -0.0, 0.0, -0.0, -0.0, 0.0, -0.0, -0.0, 0.0, -0.0, 0.0, -0.0, -0.0, 0.0, -0.01, -0.0, -0.0, -0.01, -0.0, -0.0, -0.0, 0.01, -0.0, -0.0, 0.0, 0.0, 0.0, 0.0, -0.0, 0.0, -0.0, 0.0, -0.0, 0.0, -0.0, 0.0, 0.0, -0.0, 0.0, 0.0, -0.0, 0.0, -0.0, 0.0, 0.0, -0.0, 0.0, 0.0, -0.0, 0.0, -0.0, 0.0, 0.0, -0.0, 0.01, 0.0, 0.0, 0.01, 0.0, 0.0, 0.0, -0.01], "structure": {"cell_A": [[0.0, 8.306, 0.0], [-11.746, 0.0, 0.0], [0.0, 0.0, 57.6]], "symbols": "F F K Mn F K Mn F F F F F K Mn F K Mn F F F F F K Mn F K Mn F F F F F K Mn F K Mn F F F F F K Mn F K Mn F F F F F K Mn F K Mn F F F F F K Mn F K Mn F F F F F K Mn F K Mn F F F F F K Mn F K Mn F F F F F K Mn F K Mn F F F F F K Mn F K Mn F F F F F K Mn F K Mn F F F F F K Mn F K Mn F F F F F K Mn F K Mn F F F Se Sb Se Se Sb Sb Se Se Sb Se Se Sb Se Se Sb Sb Se Se Sb Se Se Sb Se Se Sb Sb Se Se Sb Se Se Sb Se Se Sb Sb Se Se Sb Se Se Sb Se Se Sb Sb Se Se Sb Se Se Sb Se Se Sb Sb Se Se Sb Se Se Sb Se Se Sb Sb Se Se Sb Se Se Sb Se Se Sb Sb Se Se Sb Se", "substrate_atoms": 140, "positions_from_the_learned_potential_A": [[-1.41, 4.15, 7.15], [-1.41, 0.0, 7.15], [-2.69, 2.08, 8.2], [-5.88, 4.15, 8.39], [-5.62, 6.23, 8.38], [-2.69, 6.23, 8.2], [-5.88, 0.0, 8.39], [-5.62, 2.08, 8.38], [-4.22, 8.31, 9.48], [-1.33, 0.0, 9.88], [-4.23, 4.15, 9.48], [-1.33, 4.15, 9.88], [-5.83, 6.23, 11.13], [-2.93, 0.0, 11.08], [-2.97, 2.08, 11.09], [-5.83, 2.08, 11.13], [-2.93, 4.15, 11.08], [-2.97, 6.23, 11.09], [-1.47, 4.15, 12.47], [-4.4, 4.15, 12.47], [-1.47, 0.0, 12.47], [-4.4, 0.0, 12.47], [-2.94, 2.08, 13.94], [-5.87, 4.15, 13.94], [-5.87, 6.23, 13.94], [-2.94, 6.23, 13.94], [-5.87, 0.0, 13.94], [-5.87, 2.08, 13.94], [-4.4, 0.0, 15.41], [-1.47, 0.0, 15.41], [-4.4, 4.15, 15.41], [-1.47, 4.15, 15.41], [-5.87, 6.23, 16.88], [-2.94, 0.0, 16.88], [-2.94, 2.08, 16.88], [-5.87, 2.08, 16.88], [-2.94, 4.15, 16.88], [-2.94, 6.23, 16.88], [-1.47, 4.15, 18.35], [-4.4, 4.15, 18.35], [-1.47, 0.0, 18.35], [-4.4, 0.0, 18.35], [-2.94, 2.08, 19.81], [-5.87, 4.15, 19.81], [-5.87, 6.23, 19.81], [-2.94, 6.23, 19.81], [-5.87, 0.0, 19.81], [-5.87, 2.08, 19.81], [-4.4, 0.0, 21.28], [-1.47, 0.0, 21.28], [-4.4, 4.15, 21.28], [-1.47, 4.15, 21.28], [-5.83, 6.23, 22.66], [-2.96, 0.0, 22.67], [-2.96, 2.08, 22.67], [-5.84, 2.08, 22.65], [-2.96, 4.16, 22.67], [-2.97, 6.23, 22.67], [-1.38, 4.15, 23.91], [-4.3, 4.15, 24.23], [-1.37, 8.3, 23.91], [-4.29, 0.0, 24.23], [-2.68, 2.08, 25.5], [-5.9, 4.15, 25.49], [-5.83, 6.23, 25.46], [-2.7, 6.23, 25.5], [-5.9, 0.0, 25.49], [-5.83, 2.08, 25.45], [-1.31, 8.3, 26.64], [-1.3, 4.16, 26.64], [-7.28, 4.15, 7.15], [-7.28, 0.0, 7.15], [-8.56, 2.08, 8.2], [-0.01, 4.15, 8.39], [-11.5, 6.23, 8.38], [-8.56, 6.23, 8.2], [-0.01, 0.0, 8.39], [-11.5, 2.08, 8.38], [-10.1, 8.31, 9.48], [-7.21, 0.0, 9.88], [-10.1, 4.15, 9.48], [-7.21, 4.15, 9.88], [-11.71, 6.23, 11.13], [-8.81, 0.0, 11.08], [-8.85, 2.08, 11.09], [-11.71, 2.08, 11.13], [-8.81, 4.15, 11.08], [-8.85, 6.23, 11.09], [-7.34, 4.15, 12.47], [-10.28, 4.15, 12.47], [-7.34, 0.0, 12.47], [-10.28, 0.0, 12.47], [-8.81, 2.08, 13.94], [0.0, 4.15, 13.94], [0.0, 6.23, 13.94], [-8.81, 6.23, 13.94], [0.0, 0.0, 13.94], [0.0, 2.08, 13.94], [-10.28, 0.0, 15.41], [-7.34, 0.0, 15.41], [-10.28, 4.15, 15.41], [-7.34, 4.15, 15.41], [0.0, 6.23, 16.88], [-8.81, 0.0, 16.88], [-8.81, 2.08, 16.88], [0.0, 2.08, 16.88], [-8.81, 4.15, 16.88], [-8.81, 6.23, 16.88], [-7.34, 4.15, 18.35], [-10.28, 4.15, 18.35], [-7.34, 0.0, 18.35], [-10.28, 0.0, 18.35], [-8.81, 2.08, 19.81], [0.0, 4.15, 19.81], [0.0, 6.23, 19.81], [-8.81, 6.23, 19.81], [0.0, 0.0, 19.81], [0.0, 2.08, 19.81], [-10.28, 0.0, 21.28], [-7.34, 0.0, 21.28], [-10.28, 4.15, 21.28], [-7.34, 4.15, 21.28], [-11.73, 6.23, 22.58], [-8.78, 0.0, 22.66], [-8.83, 2.08, 22.66], [-0.01, 2.07, 22.58], [-8.78, 4.15, 22.66], [-8.84, 6.23, 22.66], [-7.22, 4.16, 23.93], [-10.11, 4.15, 24.23], [-7.22, 8.3, 23.93], [-10.12, 8.31, 24.23], [-8.68, 2.08, 25.4], [-11.73, 4.15, 25.33], [-11.49, 6.23, 25.34], [-8.67, 6.23, 25.4], [-11.73, 8.3, 25.33], [-11.5, 2.08, 25.34], [-7.53, 0.0, 26.6], [-7.53, 4.15, 26.6], [-10.44, 6.34, 50.45], [-0.38, 0.11, 49.66], [-7.44, 0.1, 49.64], [-2.47, 6.33, 48.6], [-8.61, 6.33, 48.41], [-4.69, 0.11, 47.63], [-11.22, 0.1, 47.26], [-6.09, 6.33, 46.54], [-1.36, 6.34, 46.27], [-3.15, 0.11, 45.49], [-9.02, 6.33, 44.53], [-7.25, 0.13, 43.78], [-0.21, 0.11, 43.54], [-5.32, 6.33, 42.74], [-10.64, 6.34, 42.42], [-2.96, 0.12, 41.73], [-8.28, 0.12, 41.41], [-1.64, 6.35, 40.61], [-6.36, 6.33, 40.37], [-4.58, 0.13, 39.62], [-10.46, 6.35, 38.65], [-0.49, 0.09, 37.91], [-7.52, 0.12, 37.67], [-2.41, 6.35, 36.86], [-8.83, 6.35, 36.54], [-4.76, 0.11, 35.85], [-11.21, 0.1, 35.53], [-6.09, 6.34, 34.73], [-1.37, 6.37, 34.49], [-3.15, 0.11, 33.74], [-9.03, 6.22, 32.8], [-7.19, 8.2, 31.96], [-0.17, 0.0, 31.74], [-5.43, 6.22, 30.94], [-10.42, 6.23, 30.6], [-2.41, 0.0, 30.13], [-8.41, 8.3, 29.67], [-1.52, 6.23, 28.72], [-6.27, 6.24, 28.48], [-4.61, 0.01, 27.85], [-10.44, 2.18, 50.45], [-0.38, 4.26, 49.66], [-7.44, 4.25, 49.64], [-2.47, 2.18, 48.6], [-8.61, 2.18, 48.41], [-4.69, 4.26, 47.63], [-11.22, 4.26, 47.26], [-6.09, 2.18, 46.54], [-1.36, 2.19, 46.27], [-3.15, 4.26, 45.49], [-9.02, 2.18, 44.53], [-7.25, 4.28, 43.78], [-0.21, 4.26, 43.54], [-5.32, 2.18, 42.74], [-10.64, 2.19, 42.42], [-2.96, 4.28, 41.73], [-8.28, 4.28, 41.41], [-1.64, 2.19, 40.61], [-6.36, 2.18, 40.37], [-4.58, 4.28, 39.62], [-10.46, 2.2, 38.65], [-0.49, 4.25, 37.91], [-7.52, 4.27, 37.67], [-2.41, 2.2, 36.86], [-8.83, 2.2, 36.54], [-4.76, 4.26, 35.85], [-11.21, 4.25, 35.53], [-6.09, 2.19, 34.73], [-1.37, 2.22, 34.49], [-3.15, 4.26, 33.74], [-9.03, 2.07, 32.8], [-7.18, 4.05, 31.96], [-0.17, 4.16, 31.74], [-5.42, 2.07, 30.94], [-10.41, 2.08, 30.6], [-2.41, 4.15, 30.13], [-8.41, 4.14, 29.67], [-1.52, 2.08, 28.72], [-6.28, 2.09, 28.48], [-4.61, 4.16, 27.85]], "relaxed_positions_A": [[-1.41, 4.15, 7.15], [-1.41, 0.0, 7.15], [-2.69, 2.08, 8.2], [-5.88, 4.15, 8.39], [-5.62, 6.23, 8.38], [-2.69, 6.23, 8.2], [-5.88, 0.0, 8.39], [-5.62, 2.08, 8.38], [-4.22, 8.31, 9.48], [-1.33, 0.0, 9.88], [-4.23, 4.15, 9.48], [-1.33, 4.15, 9.88], [-5.83, 6.23, 11.13], [-2.93, 0.0, 11.08], [-2.97, 2.08, 11.09], [-5.83, 2.08, 11.13], [-2.93, 4.15, 11.08], [-2.97, 6.23, 11.09], [-1.47, 4.15, 12.47], [-4.4, 4.15, 12.47], [-1.47, 0.0, 12.47], [-4.4, 0.0, 12.47], [-2.94, 2.08, 13.94], [-5.87, 4.15, 13.94], [-5.87, 6.23, 13.94], [-2.94, 6.23, 13.94], [-5.87, 0.0, 13.94], [-5.87, 2.08, 13.94], [-4.4, 0.0, 15.41], [-1.47, 0.0, 15.41], [-4.4, 4.15, 15.41], [-1.47, 4.15, 15.41], [-5.87, 6.23, 16.88], [-2.94, 0.0, 16.88], [-2.94, 2.08, 16.88], [-5.87, 2.08, 16.88], [-2.94, 4.15, 16.88], [-2.94, 6.23, 16.88], [-1.47, 4.15, 18.35], [-4.4, 4.15, 18.35], [-1.47, 0.0, 18.35], [-4.4, 0.0, 18.35], [-2.94, 2.08, 19.81], [-5.87, 4.15, 19.81], [-5.87, 6.23, 19.81], [-2.94, 6.23, 19.81], [-5.87, 0.0, 19.81], [-5.87, 2.08, 19.81], [-4.4, 0.0, 21.28], [-1.47, 0.0, 21.28], [-4.4, 4.15, 21.28], [-1.47, 4.15, 21.28], [-5.82, 6.23, 22.7], [-2.92, 0.0, 22.76], [-2.95, 2.08, 22.72], [-5.83, 2.08, 22.7], [-2.92, 4.15, 22.76], [-2.95, 6.23, 22.72], [-1.23, 4.15, 23.96], [-4.24, 4.15, 24.37], [-1.23, 8.3, 23.96], [-4.23, 0.0, 24.37], [-2.8, 2.08, 25.63], [-5.9, 4.15, 25.64], [-5.81, 6.23, 25.49], [-2.81, 6.23, 25.63], [-5.9, 0.0, 25.64], [-5.82, 2.08, 25.48], [-1.54, 8.31, 26.7], [-1.54, 4.15, 26.7], [-7.28, 4.15, 7.15], [-7.28, 0.0, 7.15], [-8.56, 2.08, 8.2], [-0.01, 4.15, 8.39], [-11.5, 6.23, 8.38], [-8.56, 6.23, 8.2], [-0.01, 0.0, 8.39], [-11.5, 2.08, 8.38], [-10.1, 8.31, 9.48], [-7.21, 0.0, 9.88], [-10.1, 4.15, 9.48], [-7.21, 4.15, 9.88], [-11.71, 6.23, 11.13], [-8.81, 0.0, 11.08], [-8.85, 2.08, 11.09], [-11.71, 2.08, 11.13], [-8.81, 4.15, 11.08], [-8.85, 6.23, 11.09], [-7.34, 4.15, 12.47], [-10.28, 4.15, 12.47], [-7.34, 0.0, 12.47], [-10.28, 0.0, 12.47], [-8.81, 2.08, 13.94], [0.0, 4.15, 13.94], [0.0, 6.23, 13.94], [-8.81, 6.23, 13.94], [0.0, 0.0, 13.94], [0.0, 2.08, 13.94], [-10.28, 0.0, 15.41], [-7.34, 0.0, 15.41], [-10.28, 4.15, 15.41], [-7.34, 4.15, 15.41], [0.0, 6.23, 16.88], [-8.81, 0.0, 16.88], [-8.81, 2.08, 16.88], [0.0, 2.08, 16.88], [-8.81, 4.15, 16.88], [-8.81, 6.23, 16.88], [-7.34, 4.15, 18.35], [-10.28, 4.15, 18.35], [-7.34, 0.0, 18.35], [-10.28, 0.0, 18.35], [-8.81, 2.08, 19.81], [0.0, 4.15, 19.81], [0.0, 6.23, 19.81], [-8.81, 6.23, 19.81], [0.0, 0.0, 19.81], [0.0, 2.08, 19.81], [-10.28, 0.0, 21.28], [-7.34, 0.0, 21.28], [-10.28, 4.15, 21.28], [-7.34, 4.15, 21.28], [-11.72, 6.23, 22.66], [-8.78, -0.0, 22.74], [-8.85, 2.08, 22.7], [0.03, 2.08, 22.66], [-8.78, 4.15, 22.74], [-8.85, 6.23, 22.7], [-7.11, 4.16, 23.96], [-10.06, 4.15, 24.38], [-7.11, 8.3, 23.96], [-10.06, 8.31, 24.38], [-8.68, 2.08, 25.51], [-11.72, 4.15, 25.57], [-11.47, 6.23, 25.52], [-8.68, 6.23, 25.5], [-11.72, 8.3, 25.57], [-11.47, 2.08, 25.52], [-7.64, -0.0, 26.67], [-7.64, 4.15, 26.67], [-10.45, 6.31, 50.49], [-0.39, 0.08, 49.7], [-7.45, 0.07, 49.69], [-2.47, 6.3, 48.65], [-8.62, 6.3, 48.46], [-4.7, 0.08, 47.68], [-11.22, 0.07, 47.31], [-6.1, 6.3, 46.59], [-1.37, 6.31, 46.32], [-3.16, 0.08, 45.53], [-9.03, 6.3, 44.58], [-7.25, 0.1, 43.83], [-0.22, 0.08, 43.59], [-5.33, 6.3, 42.79], [-10.65, 6.31, 42.46], [-2.97, 0.09, 41.77], [-8.28, 0.09, 41.46], [-1.65, 6.32, 40.65], [-6.36, 6.3, 40.42], [-4.59, 0.1, 39.66], [-10.46, 6.32, 38.7], [-0.49, 0.06, 37.96], [-7.53, 0.09, 37.72], [-2.42, 6.32, 36.91], [-8.84, 6.32, 36.58], [-4.77, 0.08, 35.9], [-11.22, 0.07, 35.58], [-6.1, 6.31, 34.78], [-1.38, 6.34, 34.54], [-3.16, 0.08, 33.78], [-9.06, 6.22, 32.88], [-7.2, 8.21, 32.1], [-0.16, 0.0, 31.79], [-5.42, 6.22, 31.09], [-10.44, 6.24, 30.68], [-2.48, 0.0, 30.19], [-8.35, 8.29, 29.77], [-1.57, 6.23, 28.8], [-6.29, 6.24, 28.66], [-4.58, 0.01, 28.02], [-10.45, 2.15, 50.49], [-0.39, 4.23, 49.7], [-7.45, 4.22, 49.69], [-2.47, 2.15, 48.65], [-8.62, 2.15, 48.46], [-4.7, 4.23, 47.68], [-11.22, 4.22, 47.31], [-6.1, 2.15, 46.59], [-1.37, 2.15, 46.32], [-3.16, 4.23, 45.53], [-9.03, 2.15, 44.58], [-7.25, 4.25, 43.83], [-0.22, 4.23, 43.59], [-5.33, 2.15, 42.79], [-10.65, 2.16, 42.46], [-2.97, 4.25, 41.77], [-8.28, 4.25, 41.46], [-1.65, 2.16, 40.65], [-6.36, 2.14, 40.42], [-4.59, 4.25, 39.66], [-10.46, 2.17, 38.7], [-0.49, 4.22, 37.96], [-7.53, 4.24, 37.72], [-2.42, 2.17, 36.91], [-8.84, 2.17, 36.58], [-4.77, 4.23, 35.9], [-11.22, 4.22, 35.58], [-6.1, 2.16, 34.78], [-1.38, 2.19, 34.54], [-3.16, 4.23, 33.78], [-9.06, 2.07, 32.88], [-7.2, 4.06, 32.1], [-0.16, 4.16, 31.78], [-5.41, 2.07, 31.09], [-10.43, 2.09, 30.67], [-2.48, 4.15, 30.19], [-8.35, 4.13, 29.77], [-1.57, 2.08, 28.8], [-6.3, 2.09, 28.67], [-4.58, 4.16, 28.02]], "largest_force_eV_per_A": 0.071}, "notes_on_the_results": {"warnings": ["The slab of KMnF₃ carries a field, by which its levels are put 0.31 eV higher at the interface than in its middle. The values are less sure for that.", "KMnF₃'s bare levels, and so the dipole, are those of its partly filled plane, and may be far from a real surface's. So may the line-up, where the crystals hardly bond."]}, "run_times": ["structure search with the learned potential PET-MAD and D3 (220 atoms): 589 s on 16 vCPUs (AMD EPYC).", "r²SCAN+rVV10 potentials and edges of a bulk crystal in our DFT code, 2 runs (10 to 20 atoms): 7 to 27 s each on 16 vCPUs (AMD EPYC).", "HSE06 band edges of a bulk crystal in our DFT code, 2 runs (10 to 20 atoms): 36 to 43 s each on 16 vCPUs (AMD EPYC, Intel Xeon).", "r²SCAN+rVV10 relaxation of a slab in our DFT code (220 atoms): 2,639 s on 60 vCPUs (AMD EPYC).", "r²SCAN+rVV10 single point of a slab in our DFT code (220 atoms): 1,144 s on 60 vCPUs (AMD EPYC).", "r²SCAN+rVV10 relaxation of a slab in our DFT code, 2 runs (80 to 140 atoms): 71 to 1,337 s each on 16 vCPUs (AMD EPYC, Intel Xeon).", "r²SCAN+rVV10 single point of a slab in our DFT code, 2 runs (80 to 140 atoms): 77 to 497 s each on 16 vCPUs (Intel Xeon).", "r²SCAN+rVV10 relaxation of a slab in our DFT code, with no result as it stopped with an error, 2 runs: 1,378 to 3,162 s each on 16 vCPUs (AMD EPYC)."]}